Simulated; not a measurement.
{"property": "local vibrational modes of a defect", "host": "β-Ga₂O₃", "formula": "Ga2O3", "defect": "C on a site of O paired with Zr on a site of Ga", "symbol": "C_O–Zr_Ga", "charge": "-1", "space_group_of_the_host": "C2/m", "series": ["Local modes of C on a site of O paired with another defect, in β-Ga₂O₃", "Local modes of C_O–Zr_Ga in β-Ga₂O₃, by charge", "Local modes of C_O–Zr_Ga(-1) across hosts"], "method": "Every value is calculated by DFT, and not measured, in the plane-wave PAW program VASP 6.6.1, and is in the meta-GGA r²SCAN unless it's under another method's name. The cell has 80 sites, on the lattice of r²SCAN in our DFT code, with one mean-value k-point, a cutoff of 500 eV and the PAW files C_GW_new, Ga_d_GW, O_GW_new and Zr_sv_GW. Its charge has a uniform background, and its forces no correction for that. Each run began with a rough one in PBEsol, from neutral atoms, whose mismatch in charge can set off a BRMIX warning there. The form and spin that it starts from were the lowest at this charge in HSE06, in a search of many sites, shapes and spins in our DFT code, on an earlier build, in which this charge is stable for some Fermi levels. That leaves out states whose carrier spreads into the host's bands. Such a search misses a lower form in about 4% of cases. r²SCAN relaxed that start, and moved the light atom (C#1) by ±0.02 Å along three axes. The other force constants began as the perfect supercell's in r²SCAN, with guessed springs for new bonds. Those that a local mode needs were then calculated, by further moves along it, until at least 95% of it lay along calculated moves. That analysis is by our own code. To compare methods, the screened hybrid HSE06 and the GGAs PBEsol and RPBE were each set to relax the defect in that cell, and to move it there along the highest of those modes, up to three (only the highest of a degenerate set), allowing for a small change in their shape. All keep that one lattice. Each method's own would change its values. There is no dispersion term, spin–orbit coupling, temperature or zero-point expansion of the lattice.", "lab_check": "For modes of heavier atoms, r²SCAN passed a check against 45 measured lines in semiconductors, with none in an oxide. It found no mode for one. Its harmonic values of the rest were 2.0% off on average and 9% at worst, and its changes between defects in one host were 8% off, with the right sign in 269 of the 270 that were over 3%. HSE06 was about 2% off, and PBEsol and RPBE 3 to 4% too low. Over both H and heavier atoms, 45 isotope shifts were 4.6% off. Most of the measured lines were read in abstracts, reviews and tables, and no mode in a gap of the host's bands was among them.", "known_error": "In 95 defects in oxides, nitrides and other crystals with wide gaps, a cell of about twice this size changed local modes by 0.5% on average and 2.6% at most, but for one that relaxed otherwise. A 2×2×2 k-mesh changed those of about 120 defects by 0.2% on average and 3% at most. Harder PAW files at 950 eV changed 115 defects' modes by 0.5% on average and 7% at most. Moving every atom changed three defects' by at most 0.2%. A mode near a band's edge can count as local in one cell and not in another, and one can be missed if it's weakly localised, above all in a gap, or if it lies mostly on a displaced neighbour. Under 1,000 cm⁻¹ HSE06's values, which come from its forces, are now and then rough. ", "definitions": "A local mode here lies outside the perfect crystal's phonon bands (over 1% above their top, or in a gap and 2.5% clear of them), and has at least 30% of its kinetic energy on the light atoms and their neighbours. The defect's other atoms may have modes of their own, which are given apart, and only where they were calculated and lie over 2% above the bands. The point group is that of the atoms within about 3 Å of the defect, to 0.05 Å. Modes that it makes degenerate are given as one, at their mean, since the cell's shape and its k-points can split them, and can lower the point group too. Wavenumbers are harmonic unless they're called anharmonic, and are for each element's commonest isotope. Whether a mode shows in infrared absorption or Raman scattering isn't calculated. A light atom's force constants and own wavenumbers are with every other atom held, along its three principal axes, and aren't lines of a spectrum. Its quartiles are those of the wavenumbers among which its kinetic energy along that axis is shared once all atoms move. Inside the host's bands these are rough, since they rest mostly on the perfect crystal's force constants, and are no sharp lines. A small v is a vacancy.", "structure_in_r²SCAN": {"shape": "One Zr lies on a 6-fold site of Ga, with 5 O at 2.02 to 2.29 Å and 1 C at 2.10 Å. One C lies on a 4-fold site of O, with 3 Ga at 1.86 to 1.98 Å and 1 Zr at 2.10 Å. Those two atoms are 2.10 Å apart.", "point_group": "C1", "atoms_Å": {"C#1": "0.000 0.000 0.000", "Ga#2": "1.340 -0.030 -1.285", "Ga#3": "-1.754 0.005 -0.799", "Ga#4": "-0.115 1.496 1.285", "Zr#5": "-0.208 -1.441 1.515"}, "largest_force_left_eV/Å": 0.004}, "electrons_in_r²SCAN": {"net_spin_μB": 0, "least_gap_within_one_spin_at_the_k_point_eV": 2.34, "energies_of_other_net_spins_above_it_unrelaxed_eV": {"2 μB": 2.56}}, "top_of_the_host's_phonon_bands_in_r²SCAN": "809 cm⁻¹, from the force constants of a perfect cell of 170 sites. Those lack the long-range field of the longest longitudinal optical waves, which may lie higher, or in a gap. Without that field a gap among the optical bands can also close, and a mode in it then isn't listed.", "local_modes": [{"r²SCAN_wavenumber_cm⁻¹": 928, "degeneracy": 1, "lies": "15% above the host's phonon bands", "motion": "It mainly stretches Ga#2–C#1.", "shares_of_its_kinetic_energy": {"C#1": 0.89, "Ga#2": 0.04}, "moves_for_a_longest_of_1": {"C#1": "-0.62 -0.09 0.78", "Ga#2": "0.06 0.00 -0.06"}, "changes_of_bonds_with_those_moves": {"C#1–Ga#2": 1.07, "C#1–Ga#3": -0.26, "C#1–Ga#4": -0.5, "C#1–Zr#5": -0.71}, "isotopes_in_r²SCAN": [{"change": "¹³C in place of ¹²C at C#1", "wavenumber_cm⁻¹": 895, "shift_cm⁻¹": -32.2}], "by_method_cm⁻¹": {"r²SCAN": 928, "HSE06": 923, "PBEsol": 905, "RPBE": 930}, "methods'_range_as_%_of_their_mean": 2.7}], "light_atoms_in_r²SCAN": [{"atom": "C#1", "neighbours_Å": {"Ga#2": 1.857, "Ga#3": 1.927, "Ga#4": 1.976, "Zr#5": 2.101}, "principal_axes": [{"axis": "-0.62 -0.08 0.78", "force_constant_eV/Å²": 34.8, "own_wavenumber_cm⁻¹": 889, "quartiles_cm⁻¹": [930, 930, 930]}, {"axis": "-0.78 0.18 -0.60", "force_constant_eV/Å²": 21.5, "own_wavenumber_cm⁻¹": 698, "quartiles_cm⁻¹": [660, 740, 790]}, {"axis": "0.10 0.98 0.18", "force_constant_eV/Å²": 16.4, "own_wavenumber_cm⁻¹": 609, "quartiles_cm⁻¹": [550, 620, 680]}]}], "bonds_by_method_Å": {"mean from C#1 to Ga#2 and Ga#3": {"r²SCAN": 1.892, "HSE06": 1.891, "PBEsol": 1.892, "RPBE": 1.892}}, "host_crystal": {"primitive_cell_Å": ["0.0000 3.0398 0.0000", "-1.3888 0.0000 5.6410", "6.1283 -1.5199 0.0022"], "supercell_matrices": {"80 sites": [[-1, 1, -1], [2, 0, -1], [-3, -1, -1]]}}, "run_times": ["r²SCAN relaxation, force constants and local modes, in VASP, in the small cell (80 atoms): 1,797 s on 16 vCPUs (AMD EPYC).", "HSE06 relaxation and displacements, in VASP, in the small cell (80 atoms): 3,897 s on 32 vCPUs (Intel Xeon).", "PBEsol relaxation and displacements, in VASP, in the small cell (80 atoms): 491 s on 16 vCPUs (AMD EPYC).", "RPBE relaxation and displacements, in VASP, in the small cell (80 atoms): 587 s on 16 vCPUs (AMD EPYC).", "r²SCAN single point at another spin, in VASP, in the small cell (80 atoms): 396 s on 16 vCPUs (AMD EPYC)."]}